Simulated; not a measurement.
{"formula": "Sc5Pd2As", "space_group": "I4/mcm", "property": "Bader charges", "method": {"name": "r²SCAN, with Bader's analysis of the density", "program": "our DFT code", "known_error": "In our tests on over 100 crystals, our DFT code's and VASP's mean charges of an element differed by 0.01 e in the median, and by about 0.3 e at most, in perchlorates, where our DFT code's match a calculation with all the electrons."}, "notes": ["Sites are numbered by element in the order of the structure's list, and are given only where an element's atoms differ by 0.05 e or more.", "A Bader charge is not an oxidation state: in a salt it's usually smaller, and in an alloy it also counts how the atoms share the space.", "Our own script averages the atoms' charges, and gives any maximum of the density on a bond between two like atoms of a non-metal or metalloid to those atoms.", "Electrons between the atoms, as in an electride, count as an atom's unless the density has a maximum there."], "structure": {"cell": {"a": 6.856, "c": 13.599}, "sites": [["Sc", "4c", 0, 0, 0], ["Sc", "16l", 0.1599, 0.6599, 0.1515], ["Pd", "8h", 0.3603, 0.8603, 0], ["As", "4a", 0, 0, 0.25]], "relaxed_in": "r²SCAN", "starting_structure": "a guess, made by putting other elements into a structure that a learned potential had relaxed, and scaling its cell"}, "values": {"mean_charges_e": {"Sc": 1.36, "Pd": -2.16, "As": -2.22}, "charges_of_unlike_sites_e": {"Sc1": 1.42, "Sc2": 1.35}, "mean_basin_volumes_Å3": {"Sc": 13.2, "Pd": 29.1, "As": 33.1}, "electrons_outside_the_atoms_per_formula_unit": 0.28}, "ground_state": {"method": "r²SCAN", "program": "our DFT code", "energy_above_hull_meV_per_atom": 62, "magnetic_order": "none"}, "notes_on_the_results": {"notes": ["The density has maxima away from the nuclei, whose 0.28 electrons per formula unit belong to no atom."]}, "run_times": {"this_property": ["Our DFT code, r²SCAN single point with Bader charges (16 atoms, 288 k-points): 64 s on 4 vCPUs (Intel Xeon)."]}}